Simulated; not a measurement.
{"formula": "Sr2ZnO3", "space_group": "Pnma", "property": "dielectric response", "method": {"name": "r²SCAN perturbation theory, at 0 K", "program": "dft", "known_error": "In our tests against measurements, in r²SCAN, electronic permittivities of main-group and closed-shell compounds were typically 4% too high (65 crystals), and static ones under 20 were 4% off (85, mostly measured at room temperature)."}, "notes": ["The indices and the reflectance, at normal incidence, hold well below the gap and above the vibrations, and the polarisability is by Clausius and Mossotti's relation. A single permittivity is a mean over directions, and the single index and the reflectance follow from the mean electronic permittivity. The principal indices are listed lowest first, and the birefringence is their spread.", "Tensors have x along a and y in the plane of a and b, and a Born tensor is that of the atom at its site's listed position, with a row for each direction of the field. An element's sites are numbered in the structure's order.", "The listed frequencies are harmonic, at Γ and transverse, with each degenerate set given once. Stability away from Γ wasn't calculated.", "The remaining notes are on the crystal's structure and ground state.", "The gap in r²SCAN is typically 20 to 30% too narrow, by our tests."], "structure": {"cell": {"a": 7.223, "b": 3.485, "c": 13.917}, "sites": [["Sr", "4c", 0.0911, 0.25, 0.2175], ["Sr", "4c", 0.2197, 0.25, 0.9514], ["Zn", "4c", 0.1122, 0.25, 0.6248], ["O", "4c", 0.0195, 0.25, 0.4], ["O", "4c", 0.1656, 0.25, 0.7667], ["O", "4c", 0.3631, 0.25, 0.571]], "relaxed_in": "r²SCAN", "starting_structure": "a guess, made by putting other elements into another crystal's structure, and relaxing or resizing it with learned potentials"}, "values": {"static_permittivity": 13.2, "electronic_permittivity": 3.78, "ionic_permittivity": 9.44, "refractive_index": 1.94, "principal_refractive_indices": [1.927, 1.936, 1.968], "birefringence": 0.041, "reflectance_below_the_gap": 0.103, "electronic_polarisability_Å3_per_formula_unit": 10.1, "static_permittivity_tensor": [[13.7, 0, 0], [0, 12.6, 0], [0, 0, 13.4]], "electronic_permittivity_tensor": [[3.75, 0, 0], [0, 3.87, 0], [0, 0, 3.71]], "born_charges_e": [{"site": "Sr1", "mean": 2.4, "tensor": [[2.42, 0, -0.28], [0, 2.59, 0], [-0.29, 0, 2.2]]}, {"site": "Sr2", "mean": 2.48, "tensor": [[2.54, 0, -0.03], [0, 2.26, 0], [-0.12, 0, 2.63]]}, {"site": "Zn", "mean": 1.89, "tensor": [[1.72, 0, 0.01], [0, 2.13, 0], [-0.03, 0, 1.82]]}, {"site": "O1", "mean": -2.23, "tensor": [[-2.04, 0, -0.1], [0, -2.69, 0], [-0.14, 0, -1.97]]}, {"site": "O2", "mean": -2.3, "tensor": [[-2.27, 0, 0.01], [0, -2.21, 0], [-0.04, 0, -2.42]]}, {"site": "O3", "mean": -2.24, "tensor": [[-2.38, 0, 0.08], [0, -2.09, 0], [0.08, 0, -2.26]]}], "infrared_active_frequencies_cm-1": [84, 102, 113, 129, 131, 150, 152, 167, 178, 179, 189, 205, 243, 253, 264, 271, 286, 292, 346, 376, 398, 401, 431, 451, 471, 500, 518], "permittivity_that_each_adds": [0.02, 0.0, 0.04, 0.11, 0.27, 0.23, 0.14, 0.05, 0.06, 0.04, 1.29, 1.18, 0.18, 0.61, 0.04, 1.82, 1.35, 1.22, 0.04, 0.08, 0.21, 0.34, 0.04, 0.0, 0.04, 0.0, 0.04], "other_optical_frequencies_cm-1": [57, 68, 69, 89, 102, 105, 108, 109, 121, 122, 124, 134, 140, 141, 154, 157, 170, 174, 190, 209, 215, 256, 269, 276, 278, 280, 284, 286, 292, 304, 319, 328, 388, 389, 401, 413, 414, 423, 447, 519, 525, 530], "highest_polar_longitudinal_frequency_cm-1": 550}, "ground_state": {"method": "r²SCAN", "program": "dft", "energy_above_hull_meV_per_atom": 6, "magnetic_order": "none"}, "notes_on_the_results": {"notes": ["Of the 9.44 that the ions add to the mean permittivity, 1.82 comes from the vibration at 271 cm⁻¹ (kinetic energy 87% O and 10% Sr), 1.35 from that at 286 cm⁻¹ (79% O and 13% Zn) and 1.29 from that at 189 cm⁻¹ (52% Sr, 27% O and 21% Zn). The lowest vibration that adds 0.1 or more is at 129 cm⁻¹ (94% Sr), and adds 0.11. The polar vibrations' mean frequency, weighted by what each adds and taken over inverse squares, is 228 cm⁻¹.", "The lowest optical vibration's kinetic energy is 67% Sr, 20% Zn and 13% O, and the highest one's 95% O.", "The structure's symmetry forbids piezoelectricity."]}, "run_times": {"this_property": ["r²SCAN DFPT Γ-point phonons, permittivity and Born charges with their ground state (24 atoms, 30 k-points, 96-point k-mesh for the field's response in a reduced basis): 9.2 min on 16 vCPUs (AMD EPYC)."]}}